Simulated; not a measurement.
{"property": "local vibrational modes of a defect", "host": "bixbyite Y₂O₃", "formula": "Y2O3", "defect": "Al on a site of Y paired with a vacancy of O", "symbol": "Al_Y–v_O", "charge": "+1", "space_group_of_the_host": "Ia-3", "series": ["Local modes of Al on a site of Y paired with another defect, in bixbyite Y₂O₃", "Local modes of Al_Y–v_O in bixbyite Y₂O₃, by charge", "Local modes of Al_Y–v_O(+1) across hosts"], "method": "Every value is calculated by DFT, and not measured, in the plane-wave PAW program VASP 6.6.1, and is in the meta-GGA r²SCAN unless it's under another method's name. The cell has 80 sites, on the lattice of r²SCAN in our DFT code, with one mean-value k-point, a cutoff of 500 eV and the PAW files Al, O_GW_new and Y_sv. Its charge has a uniform background, and its forces no correction for that. Each run began with a rough one in PBEsol, from neutral atoms, whose mismatch in charge can set off a BRMIX warning there. The form and spin that it starts from were the lowest at this charge in HSE06, in a search of many sites, shapes and spins in our DFT code, on an earlier build, in which this charge is stable for some Fermi levels. That leaves out states whose carrier spreads into the host's bands. Such a search misses a lower form in about 4% of cases. r²SCAN relaxed that start, and moved the light atom (Al#1) by ±0.02 Å along three axes. The other force constants began as the perfect supercell's in r²SCAN, with guessed springs for new bonds. Those that a local mode needs were then calculated, by further moves along it, until at least 95% of it lay along calculated moves. That analysis is by our own code. To compare methods, the screened hybrid HSE06 and the GGAs PBEsol and RPBE were each set to relax the defect in that cell, and to move it there along the highest of those modes, up to three (only the highest of a degenerate set), allowing for a small change in their shape. All keep that one lattice. Each method's own would change its values. There is no dispersion term, spin–orbit coupling, temperature or zero-point expansion of the lattice.", "lab_check": "For modes of heavier atoms, r²SCAN passed a check against 45 measured lines in semiconductors, with none in an oxide. It found no mode for one. Its harmonic values of the rest were 2.0% off on average and 9% at worst, and its changes between defects in one host were 8% off, with the right sign in 269 of the 270 that were over 3%. HSE06 was about 2% off, and PBEsol and RPBE 3 to 4% too low. Over both H and heavier atoms, 45 isotope shifts were 4.6% off. Most of the measured lines were read in abstracts, reviews and tables, and no mode in a gap of the host's bands was among them.", "known_error": "In 95 defects in oxides, nitrides and other crystals with wide gaps, a cell of about twice this size changed local modes by 0.5% on average and 2.6% at most, but for one that relaxed otherwise. A 2×2×2 k-mesh changed those of about 120 defects by 0.2% on average and 3% at most. Harder PAW files at 950 eV changed 115 defects' modes by 0.5% on average and 7% at most. Moving every atom changed three defects' by at most 0.2%. A mode near a band's edge can count as local in one cell and not in another, and one can be missed if it's weakly localised, above all in a gap, or if it lies mostly on a displaced neighbour. Under 1,000 cm⁻¹ HSE06's values, which come from its forces, are now and then rough. ", "definitions": "A local mode here lies outside the perfect crystal's phonon bands (over 1% above their top, or in a gap and 2.5% clear of them), and has at least 30% of its kinetic energy on the light atoms and their neighbours. The defect's other atoms may have modes of their own, which are given apart, and only where they were calculated and lie over 2% above the bands. The point group is that of the atoms within about 3 Å of the defect, to 0.05 Å. Modes that it makes degenerate are given as one, at their mean, since the cell's shape and its k-points can split them, and can lower the point group too. Wavenumbers are harmonic unless they're called anharmonic, and are for each element's commonest isotope. Whether a mode shows in infrared absorption or Raman scattering isn't calculated. A light atom's force constants and own wavenumbers are with every other atom held, along its three principal axes, and aren't lines of a spectrum. Its quartiles are those of the wavenumbers among which its kinetic energy along that axis is shared once all atoms move. Inside the host's bands these are rough, since they rest mostly on the perfect crystal's force constants, and are no sharp lines. A small v is a vacancy.", "structure_in_r²SCAN": {"shape": "One Al lies on a 6-fold site of Y, with 4 O at 1.83 to 1.88 Å. A 4-fold site of O is empty, 2.50 Å from the Al.", "point_group": "C1", "atoms_Å": {"Al#1": "0.000 0.000 0.000", "O#2": "1.190 0.937 -1.028", "O#3": "1.143 -0.995 1.065", "O#4": "-0.894 -1.186 -1.140", "O#5": "-0.906 1.045 1.274", "O#6": "-1.660 1.660 -1.455"}, "largest_force_left_eV/Å": 0.01}, "electrons_in_r²SCAN": {"net_spin_μB": 1, "least_gap_within_one_spin_at_the_k_point_eV": 1.86, "energies_of_other_net_spins_above_it_unrelaxed_eV": {"3 μB": 4.57}}, "top_of_the_host's_phonon_bands_in_r²SCAN": "619 cm⁻¹, from the force constants of a perfect cell of 160 sites. Those lack the long-range field of the longest longitudinal optical waves, which may lie higher, or in a gap. Without that field a gap among the optical bands can also close, and a mode in it then isn't listed.", "local_modes": [{"r²SCAN_wavenumber_cm⁻¹": 646, "degeneracy": 1, "lies": "4% above the host's phonon bands, but so near them that the longest longitudinal optical waves, which the cell lacks, may reach it", "motion": "It mainly stretches O#2–Al#1.", "shares_of_its_kinetic_energy": {"O#2": 0.31, "Al#1": 0.16, "O#6": 0.15}, "moves_for_a_longest_of_1": {"Al#1": "-0.35 -0.20 0.37", "O#2": "0.60 0.53 -0.60", "O#3": "0.08 -0.01 -0.02", "O#4": "0.01 0.02 -0.11", "O#5": "0.12 -0.05 -0.06", "O#6": "0.33 -0.15 -0.58"}, "changes_of_bonds_with_those_moves": {"Al#1–O#2": 1.54, "Al#1–O#5": -0.43}, "isotopes_in_r²SCAN": [{"change": "¹⁸O in place of ¹⁶O at O#2", "wavenumber_cm⁻¹": 638, "shift_cm⁻¹": -7.6}], "by_method_cm⁻¹": {"r²SCAN": 646, "HSE06": 641, "PBEsol": 616, "RPBE": 632}, "methods'_range_as_%_of_their_mean": 4.7}], "light_atoms_in_r²SCAN": [{"atom": "Al#1", "neighbours_Å": {"O#2": 1.831, "O#3": 1.852, "O#4": 1.872, "O#5": 1.88}, "principal_axes": [{"axis": "0.67 0.36 -0.65", "force_constant_eV/Å²": 19.4, "own_wavenumber_cm⁻¹": 442, "quartiles_cm⁻¹": [270, 400, 540]}, {"axis": "-0.33 -0.64 -0.70", "force_constant_eV/Å²": 17.8, "own_wavenumber_cm⁻¹": 424, "quartiles_cm⁻¹": [240, 450, 510]}, {"axis": "0.67 -0.68 0.30", "force_constant_eV/Å²": 15.2, "own_wavenumber_cm⁻¹": 391, "quartiles_cm⁻¹": [200, 370, 480]}]}], "bonds_by_method_Å": {"mean from Al#1 to O#2, O#3, O#4 and O#5": {"r²SCAN": 1.859, "HSE06": 1.863, "PBEsol": 1.878, "RPBE": 1.871}}, "host_crystal": {"primitive_cell_Å": ["5.3045 5.3045 5.3045", "5.3045 -5.3045 -5.3045", "-5.3045 5.3045 -5.3045"], "supercell_matrices": {"80 sites": [[1, 0, 1], [0, 1, 1], [-1, -1, 0]]}}, "run_times": ["r²SCAN relaxation, force constants and local modes, in VASP, in the small cell (79 atoms): 9,928 s on 16 vCPUs (AMD EPYC).", "HSE06 relaxation and displacements, in VASP, in the small cell (79 atoms): 5,521 s on 32 vCPUs (Intel Xeon).", "PBEsol relaxation and displacements, in VASP, in the small cell (79 atoms): 1,130 s on 16 vCPUs (Intel Xeon).", "RPBE relaxation and displacements, in VASP, in the small cell (79 atoms): 1,664 s on 16 vCPUs (Intel Xeon).", "r²SCAN single point at another spin, in VASP, in the small cell (79 atoms): 472 s on 16 vCPUs (AMD EPYC)."]}